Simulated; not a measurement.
{"formula": "FrLiSe", "space_group": "P4/nmm", "property": "effective masses", "method": {"name": "r²SCAN+rVV10 without spin–orbit coupling or phonons, as the bare bands' conductivity masses, averaged over each edge's carriers at 300 K", "program": "The DFT code and BoltzTraP2 26.3.1", "known_error": "In our tests against HSE06 with spin–orbit coupling, r²SCAN's mean masses were 8% off for the electrons of 12 semiconductors and 13% off for the holes of nine, which were mostly too light."}, "notes": ["A carrier's mass is the harmonic mean over directions.", "The distance to the next band is the least at one k-point, among the states within 0.1 eV of the edge.", "Spin–orbit coupling on its heavy atoms can change the masses markedly.", "Spin–orbit coupling splits a degenerate valence top, and can make the holes' density-of-states mass lighter.", "The remaining notes are on the crystal's structure and ground state.", "Nearly all the compounds of Fr from which the hull is built are copies of like elements' compounds, so a missing competing phase is likelier than usual.", "The gap in r²SCAN+rVV10 is typically 20 to 30% too narrow, by our tests.", "With spin–orbit coupling a gap in r²SCAN+rVV10 is usually too narrow, so it needn't be nearer the real one than the gap without."], "values": {"electron_mass_mₑ": 0.25, "electron_masses_by_direction_mₑ": {"in the ab plane": 0.25, "along c": 0.24}, "electron_density_of_states_mass_mₑ": 0.24, "effective_density_of_conduction_states_at_300_K_per_cm3": 2.9e+18, "conduction_bottom_at": "Γ", "distance_to_the_next_conduction_band_eV": 0.12, "hole_mass_mₑ": 1.5, "hole_masses_by_direction_mₑ": {"in the ab plane": 1.1, "along c": 9.3}, "hole_density_of_states_mass_mₑ": 3.6, "effective_density_of_valence_states_at_300_K_per_cm3": 1.7e+20, "valence_top_at": "Z", "distance_to_the_next_valence_band_eV": 0.0}, "structure": {"origin_choice": 2, "cell": {"a": 4.668, "c": 8.143}, "sites": [["Fr", "2c", 0.25, 0.25, 0.344], ["Li", "2a", 0.75, 0.25, 0], ["Se", "2c", 0.25, 0.25, 0.8393]], "relaxed_in": "r²SCAN+rVV10", "starting_structure": "a guess, made by putting other elements into another crystal's structure, with its cell estimated from like compounds, by learned potentials and a fit to DFT's volumes"}, "ground_state": {"method": "r²SCAN+rVV10", "program": "dft", "energy_above_hull_meV_per_atom": 0, "magnetic_order": "none"}, "notes_on_the_results": {"notes": ["Two bands meet at the valence top, to within 5 meV."]}, "run_times": {"this_property": ["r²SCAN+rVV10 single point with band energies, 2 runs (6 atoms, 75 k-points): 11 s (bands at 1 k-point) and 16 s (bands at 40 k-points) on 4 vCPUs (Intel Xeon).", "r²SCAN+rVV10 single point with band energies, 5 runs (6 atoms, 75 k-points): from 6 s (bands at 161 k-points) to 15 s (bands at 251 k-points) on 16 vCPUs (Intel Xeon), summing to 59 s.", "BoltzTraP2, band interpolation and Boltzmann transport (6 atoms, 5 bands, 680 irreducible k-points): 15 s on 4 vCPUs (AMD EPYC).", "Together these used 19 vCPU-minutes."]}}